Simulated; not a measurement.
{"material": "Fm-3m LiH(100) on Fm-3m BaF₂(110)", "family": "junctions of semiconductors and insulators", "design": {"substrate": "BaF2", "film": "LiH", "fit": 1}, "method": "One abrupt interface between two stoichiometric slabs in vacuum, at 0 K, with the film strained to the substrate. Indices are on the axes of each space group's standard setting. Each crystal was relaxed beforehand in r²SCAN+rVV10 in VASP. The learned potential PET-MAD ranked its faces and endings, and with D3 chose the arrangement, and but for magnetic metals and some other magnets set the film's thinning and inner displacements and each slab's far face, which DFT holds as they are. r²SCAN+rVV10 in our DFT code (PAW, 480 eV, dipole correction) relaxed up to 6 Å on each side of the interface, and the same atoms of each slab alone, for up to three pairs of endings. The values are those of the pair with the highest work of separation less the cost of its two cuts, which is the potential's less what the bare slabs gain in DFT. Band edges are those of the unstrained bulk crystals in HSE06, plus any spin–orbit shift from r²SCAN in VASP, lined up by the atoms' potentials in each slab's middle, and followed to the interface along any field there.", "check_against_measurements": {"summary": "The valence offsets were compared with published measurements on 103 pairs, whatever face was measured, and the conduction offsets on 40, many of them derived from measured gaps. They were 0.91 and 0.93 eV off (root mean square). Half of the valence offsets were within 0.38 eV, but 19 missed by over 1 eV, and the worst by 3.9 eV. Sorted afterwards, those with a face that is said to be made neutral by a partly filled plane, or with a warning of a field, did no better than predicting no change, and those with a gap of over 6 eV were about 1.2 eV off. The work and the dipole are unchecked. About a fifth of the library was added after this comparison: most of its magnets, ordered alloys and semimetals, every crystal of over 24 atoms, and those with Pr, Nd or a noble gas.", "properties": {"valence offset": {"bar": "missed, with a mean error in a change of 0.92 eV, against a bar of 0.35 and 1.76 for predicting no change", "least_change_taken_as_resolved": "0.95 eV"}, "conduction offset": {"bar": "missed, with a mean error in a change of 0.70 eV, against a bar of 0.35 and 1.42 for predicting no change", "least_change_taken_as_resolved": "0.95 eV"}}}, "known_limit": "Our DFT code often warns that a k-mesh, which is shifted off Γ, lacks the crystal's symmetry. For 107 bulk crystals with that warning, the HSE06 gaps were within 0.1 eV of VASP's. Its effect on the slabs is untested.", "warnings": ["Nothing tests how far the two crystals would react in time, or whether this interface could be grown. Other faces, endings or oxygen contents can give very different values."], "caution": "Some of these results are doubtful; see the notes after them.", "substrate": {"formula": "BaF2", "space_group": "Fm-3m", "lattice_lengths_A": [6.155, 6.155, 6.155], "face": "(110)", "cells_in_the_ending": 1, "outer_planes_before_relaxing": "BaF₂, BaF₂ at 2.2 Å", "on_the_relaxed_bare_face": "each element's outermost atom lies at a depth of 0.0 Å for F and 0.1 Å for Ba", "hse06_gap_eV": 8.84, "r2scan_rvv10_gap_without_spin_orbit_coupling_eV": 7.31, "spin_orbit_coupling_included": true, "bare_ionisation_energy_eV": 8.22, "bare_electron_affinity_eV": -0.61}, "film": {"formula": "LiH", "space_group": "Fm-3m", "lattice_lengths_A": [3.991, 3.991, 3.991], "face": "(100)", "cells_in_the_ending": 1, "outer_planes_before_relaxing": "LiH, LiH at 2.0 Å", "on_the_relaxed_bare_face": "each element's outermost atom lies at a depth of 0.0 Å for H and 0.1 Å for Li", "note": "The lattice lengths are the unstrained crystal's, and the bare levels the strained film's.", "hse06_gap_eV": 3.96, "r2scan_rvv10_gap_without_spin_orbit_coupling_eV": 3.59, "spin_orbit_coupling_included": false, "bare_ionisation_energy_eV": 5.21, "bare_electron_affinity_eV": 1.24}, "fit": "10 cells of LiH(100) on 3 of BaF₂(110), with [01-3] along [001], in 80.4 Å² and 261 atoms; the film is strained by +3.5% and −2.5% in the plane and −0.1% along its normal", "values": {"valence_offset_eV": 4.21, "conduction_offset_eV": -0.67, "work_of_separation_J_per_m2": 0.39, "shortest_distance_across_A": 1.88, "interface_dipole_eV": 1.19, "alignment": "straddling (type I), with the lower conduction edge in LiH and the higher valence edge in LiH"}, "standard_errors": {}, "definitions": {"valence_offset_eV": "The film's valence edge less the substrate's.", "conduction_offset_eV": "The film's conduction edge less the substrate's.", "work_of_separation_J_per_m2": "The energy to part the interface into two relaxed slabs, with the film still strained.", "shortest_distance_across_A": "The shortest distance between an atom of the substrate and one of the film.", "interface_dipole_eV": "How far joining raises the film's levels against the substrate's, from where a common vacuum level puts them."}, "search": ["the learned potential PET-MAD, with D3's dispersion, relaxed 32 placings, and has a work of separation of 0.58 J/m² for this one", "BaF₂ ends, before relaxing and in one cell of its face, in BaF₂, BaF₂ at 2.2 Å", "LiH ends, before relaxing and in one cell of its face, in LiH, LiH at 2.0 Å"], "other_endings": [], "bonding": "shortest distance across 1.88 Å (Li–F, the film's atom first); contacts within 1.17 times their covalent radii and 0.7 Å of both atoms' shortest: Li–F 5.0 per nm² at 1.88–1.96 Å, H–Ba 1.2 per nm² at 2.84 Å, Li–Ba 7.5 per nm² at 3.17–3.54 Å", "structure": {"cell_A": [[0.0, 6.155, 0.0], [-13.057, 0.0, 0.0], [0.0, 0.0, 50.4]], "symbols": "Ba F F Ba F F Ba F F Ba F F Ba F F Ba F F Ba F F Ba F F Ba F F Ba F F Ba F F Ba F F Ba F F Ba F F Ba F F Ba F F Ba F F Ba F F Ba F F Ba F F Ba F F Ba F F Ba F F Ba F F Ba F F Ba F F Ba F F Li H Li H Li H Li H Li H Li H Li H Li H Li H Li H Li H Li H Li H Li H Li H Li H Li H Li H Li H Li H Li H Li H Li H Li H Li H Li H Li H Li H Li H Li H Li H Li H Li H Li H Li H Li H Li H Li H Li H Li H Li H Li H Li H Li H Li H Li H Li H Li H Li H Li H Li H Li H Li H Li H Li H Li H Li H Li H Li H Li H Li H Li H Li H Li H Li H Li H Li H Li H Li H Li H Li H Li H Li H Li H Li H Li H Li H Li H Li H Li H Li H Li H Li H Li H Li H Li H Li H Li H Li H Li H", "substrate_atoms": 81, "positions_from_the_learned_potential_A": [[-8.71, 0.0, 7.35], [-6.53, 1.42, 7.28], [-6.53, 4.73, 7.27], [-6.53, 3.08, 9.33], [-8.71, 4.63, 9.41], [-8.7, 1.53, 9.41], [-8.71, 0.0, 11.6], [-6.53, 1.55, 11.57], [-6.53, 4.61, 11.57], [-6.53, 3.08, 13.77], [-8.7, 4.62, 13.77], [-8.7, 1.54, 13.77], [-8.7, 0.0, 15.95], [-6.53, 1.54, 15.95], [-6.53, 4.62, 15.95], [-6.53, 3.08, 18.12], [-8.7, 4.62, 18.12], [-8.7, 1.54, 18.12], [-8.69, 6.15, 20.27], [-6.52, 1.56, 20.39], [-6.52, 4.6, 20.39], [-6.52, 3.09, 22.6], [-8.69, 4.62, 22.55], [-8.65, 1.56, 22.52], [-8.76, 0.04, 24.57], [-6.37, 1.52, 24.88], [-6.58, 4.79, 24.94], [-4.35, 0.0, 7.35], [-2.18, 1.42, 7.28], [-2.18, 4.73, 7.27], [-2.18, 3.08, 9.33], [-4.35, 4.63, 9.41], [-4.35, 1.53, 9.41], [-4.35, 0.0, 11.6], [-2.18, 1.55, 11.57], [-2.18, 4.61, 11.57], [-2.18, 3.08, 13.77], [-4.35, 4.62, 13.77], [-4.35, 1.54, 13.77], [-4.35, 0.0, 15.95], [-2.18, 1.54, 15.95], [-2.18, 4.62, 15.95], [-2.18, 3.08, 18.12], [-4.35, 4.62, 18.12], [-4.35, 1.54, 18.12], [-4.37, 6.15, 20.26], [-2.18, 1.51, 20.32], [-2.18, 4.62, 20.34], [-2.16, 3.05, 22.44], [-4.35, 4.6, 22.54], [-4.35, 1.52, 22.53], [-4.27, 6.13, 24.57], [-2.13, 1.57, 24.73], [-2.13, 4.46, 24.73], [-0.0, 0.0, 7.35], [-10.88, 1.42, 7.28], [-10.88, 4.73, 7.27], [-10.88, 3.08, 9.33], [-0.0, 4.63, 9.41], [-13.06, 1.53, 9.41], [-0.0, 0.0, 11.6], [-10.88, 1.55, 11.57], [-10.88, 4.61, 11.57], [-10.88, 3.08, 13.77], [0.0, 4.62, 13.77], [0.0, 1.54, 13.77], [0.0, 0.0, 15.95], [-10.88, 1.54, 15.95], [-10.88, 4.62, 15.95], [-10.88, 3.08, 18.12], [0.0, 4.62, 18.12], [0.0, 1.54, 18.12], [-13.04, 6.15, 20.25], [-10.87, 1.53, 20.36], [-10.86, 4.61, 20.36], [-10.89, 3.06, 22.52], [-13.05, 4.6, 22.51], [-0.02, 1.5, 22.5], [-13.05, 6.11, 24.57], [-10.94, 1.38, 24.56], [-10.89, 4.55, 24.82], [-0.6, 5.21, 43.07], [-1.25, 0.91, 43.13], [-1.25, 0.9, 41.15], [-0.6, 5.21, 41.15], [-1.91, 2.75, 39.18], [-1.25, 0.9, 39.18], [-1.25, 0.9, 37.18], [-12.35, 1.52, 37.18], [-0.6, 5.21, 35.19], [-1.25, 0.9, 35.19], [-1.25, 0.9, 33.19], [-3.21, 0.29, 33.19], [-0.61, 5.21, 31.23], [-1.24, 0.89, 31.25], [-1.23, 0.97, 29.23], [-0.59, 5.18, 29.31], [-0.71, 5.1, 27.5], [-1.12, 0.74, 27.25], [-3.21, 0.29, 43.07], [-3.86, 2.14, 43.13], [-3.86, 2.14, 41.15], [-3.21, 0.29, 41.15], [-4.52, 3.98, 39.18], [-3.86, 2.13, 39.18], [-3.86, 2.13, 37.18], [-1.91, 2.75, 37.18], [-3.21, 0.29, 35.19], [-3.86, 2.13, 35.19], [-3.86, 2.13, 33.19], [-5.82, 1.52, 33.19], [-3.22, 0.29, 31.22], [-3.87, 2.13, 31.25], [-3.86, 2.13, 29.25], [-3.2, 0.32, 29.29], [-3.08, 0.36, 27.47], [-3.92, 2.1, 27.0], [-1.9, 2.75, 43.07], [-2.55, 4.6, 43.13], [-2.56, 4.6, 41.15], [-1.9, 2.75, 41.15], [-3.21, 0.29, 39.18], [-2.56, 4.59, 39.18], [-2.56, 4.59, 37.18], [-0.6, 5.21, 37.18], [-1.91, 2.75, 35.19], [-2.56, 4.59, 35.19], [-2.56, 4.59, 33.19], [-4.52, 3.98, 33.19], [-1.91, 2.74, 31.23], [-2.57, 4.6, 31.25], [-2.58, 4.52, 29.27], [-1.9, 2.74, 29.37], [-2.07, 2.98, 26.03], [-2.65, 4.65, 27.36], [-7.13, 5.21, 43.07], [-7.78, 0.91, 43.13], [-7.78, 0.9, 41.15], [-7.13, 5.21, 41.15], [-8.43, 2.75, 39.18], [-7.78, 0.9, 39.18], [-7.78, 0.9, 37.18], [-5.82, 1.52, 37.18], [-7.13, 5.21, 35.19], [-7.78, 0.9, 35.19], [-7.78, 0.9, 33.19], [-9.74, 0.29, 33.19], [-7.13, 5.22, 31.2], [-7.79, 0.91, 31.23], [-7.71, 0.88, 29.17], [-7.12, 5.21, 29.27], [-6.89, 4.99, 26.85], [-7.92, 0.94, 27.17], [-5.82, 1.52, 43.07], [-6.47, 3.37, 43.13], [-6.47, 3.37, 41.15], [-5.82, 1.52, 41.15], [-7.13, 5.21, 39.18], [-6.48, 3.36, 39.18], [-6.48, 3.36, 37.18], [-4.52, 3.98, 37.18], [-5.82, 1.52, 35.19], [-6.48, 3.36, 35.19], [-6.48, 3.36, 33.19], [-8.43, 2.75, 33.19], [-5.83, 1.51, 31.21], [-6.48, 3.36, 31.24], [-6.49, 3.35, 29.23], [-5.83, 1.51, 29.3], [-6.05, 1.67, 26.75], [-6.49, 3.32, 27.39], [-4.52, 3.98, 43.07], [-5.17, 5.83, 43.13], [-5.17, 5.83, 41.15], [-4.52, 3.98, 41.15], [-5.82, 1.52, 39.18], [-5.17, 5.83, 39.18], [-5.17, 5.83, 37.18], [-3.21, 0.29, 37.18], [-4.52, 3.98, 35.19], [-5.17, 5.83, 35.19], [-5.17, 5.83, 33.19], [-7.13, 5.21, 33.19], [-4.54, 3.98, 31.23], [-5.16, 5.82, 31.23], [-5.24, 5.86, 29.18], [-4.51, 3.96, 29.28], [-4.46, 3.92, 27.42], [-5.11, 5.77, 27.19], [-9.74, 0.29, 43.07], [-10.39, 2.14, 43.13], [-10.39, 2.14, 41.15], [-9.74, 0.29, 41.15], [-11.05, 3.98, 39.18], [-10.39, 2.13, 39.18], [-10.39, 2.13, 37.18], [-8.43, 2.75, 37.18], [-9.74, 0.29, 35.19], [-10.39, 2.13, 35.19], [-10.39, 2.13, 33.19], [-12.35, 1.52, 33.19], [-9.73, 0.29, 31.21], [-10.39, 2.14, 31.24], [-10.42, 2.23, 29.25], [-9.75, 0.29, 29.3], [-9.82, 0.35, 27.49], [-10.37, 2.18, 27.34], [-8.43, 2.75, 43.07], [-9.08, 4.6, 43.13], [-9.09, 4.6, 41.15], [-8.43, 2.75, 41.15], [-9.74, 0.29, 39.18], [-9.09, 4.59, 39.18], [-9.09, 4.59, 37.18], [-7.13, 5.21, 37.18], [-8.43, 2.75, 35.19], [-9.09, 4.59, 35.19], [-9.09, 4.59, 33.19], [-11.05, 3.98, 33.19], [-8.43, 2.75, 31.21], [-9.08, 4.6, 31.24], [-9.08, 4.61, 29.21], [-8.45, 2.76, 29.26], [-8.5, 2.79, 27.37], [-9.04, 4.66, 27.12], [-12.35, 1.52, 43.07], [-13.0, 3.37, 43.13], [-13.0, 3.37, 41.15], [-12.35, 1.52, 41.15], [-0.6, 5.21, 39.18], [-13.0, 3.36, 39.18], [-13.0, 3.36, 37.18], [-11.05, 3.98, 37.18], [-12.35, 1.52, 35.19], [-13.0, 3.36, 35.19], [-13.0, 3.36, 33.19], [-1.91, 2.75, 33.19], [-12.35, 1.52, 31.23], [-13.0, 3.36, 31.26], [-13.01, 3.36, 29.27], [-12.36, 1.55, 29.26], [-12.32, 1.6, 27.37], [-13.01, 3.43, 26.96], [-11.04, 3.98, 43.07], [-11.69, 5.83, 43.13], [-11.7, 5.83, 41.15], [-11.04, 3.98, 41.15], [-12.35, 1.52, 39.18], [-11.7, 5.83, 39.18], [-11.7, 5.83, 37.18], [-9.74, 0.29, 37.18], [-11.05, 3.98, 35.19], [-11.7, 5.83, 35.19], [-11.7, 5.83, 33.19], [-0.6, 5.21, 33.19], [-11.05, 3.99, 31.22], [-11.7, 5.84, 31.24], [-11.7, 5.78, 29.23], [-11.06, 4.0, 29.33], [-11.02, 4.01, 26.63], [-11.7, 5.9, 27.25]], "relaxed_positions_A": [[-8.71, 0.0, 7.35], [-6.53, 1.42, 7.28], [-6.53, 4.73, 7.27], [-6.53, 3.08, 9.33], [-8.71, 4.63, 9.41], [-8.7, 1.53, 9.41], [-8.71, 0.0, 11.6], [-6.53, 1.55, 11.57], [-6.53, 4.61, 11.57], [-6.53, 3.08, 13.77], [-8.7, 4.62, 13.77], [-8.7, 1.54, 13.77], [-8.7, 0.0, 15.95], [-6.53, 1.54, 15.95], [-6.53, 4.62, 15.95], [-6.53, 3.08, 18.12], [-8.7, 4.62, 18.12], [-8.7, 1.54, 18.12], [-8.69, 6.15, 20.3], [-6.51, 1.53, 20.3], [-6.52, 4.6, 20.33], [-6.49, 3.07, 22.57], [-8.71, 4.59, 22.49], [-8.63, 1.53, 22.49], [-8.68, -0.02, 24.58], [-6.42, 1.52, 24.83], [-6.48, 4.79, 24.49], [-4.35, 0.0, 7.35], [-2.18, 1.42, 7.28], [-2.18, 4.73, 7.27], [-2.18, 3.08, 9.33], [-4.35, 4.63, 9.41], [-4.35, 1.53, 9.41], [-4.35, 0.0, 11.6], [-2.18, 1.55, 11.57], [-2.18, 4.61, 11.57], [-2.18, 3.08, 13.77], [-4.35, 4.62, 13.77], [-4.35, 1.54, 13.77], [-4.35, 0.0, 15.95], [-2.18, 1.54, 15.95], [-2.18, 4.62, 15.95], [-2.18, 3.08, 18.12], [-4.35, 4.62, 18.12], [-4.35, 1.54, 18.12], [-4.36, 6.15, 20.29], [-2.17, 1.51, 20.28], [-2.16, 4.62, 20.29], [-2.15, 3.05, 22.44], [-4.3, 4.61, 22.46], [-4.33, 1.51, 22.49], [-4.28, 6.13, 24.59], [-2.11, 1.59, 24.64], [-2.16, 4.49, 24.64], [-0.0, 0.0, 7.35], [-10.88, 1.42, 7.28], [-10.88, 4.73, 7.27], [-10.88, 3.08, 9.33], [-0.0, 4.63, 9.41], [-13.06, 1.53, 9.41], [-0.0, 0.0, 11.6], [-10.88, 1.55, 11.57], [-10.88, 4.61, 11.57], [-10.88, 3.08, 13.77], [0.0, 4.62, 13.77], [0.0, 1.54, 13.77], [0.0, 0.0, 15.95], [-10.88, 1.54, 15.95], [-10.88, 4.62, 15.95], [-10.88, 3.08, 18.12], [0.0, 4.62, 18.12], [0.0, 1.54, 18.12], [-13.03, 6.14, 20.29], [-10.86, 1.54, 20.32], [-10.87, 4.6, 20.31], [-10.87, 3.04, 22.54], [-13.03, 4.6, 22.49], [-0.01, 1.5, 22.47], [-13.04, 6.11, 24.61], [-10.88, 1.3, 24.44], [-10.86, 4.53, 24.78], [-0.71, 5.32, 43.24], [-1.36, 1.01, 43.31], [-1.36, 1.01, 41.33], [-0.71, 5.32, 41.32], [-2.02, 2.85, 39.35], [-1.37, 1.01, 39.35], [-1.37, 1.01, 37.36], [-12.46, 1.62, 37.36], [-0.71, 5.32, 35.36], [-1.37, 1.01, 35.36], [-1.37, 1.01, 33.37], [-3.32, 0.39, 33.37], [-0.73, 5.33, 31.38], [-1.36, 1.0, 31.37], [-1.35, 1.07, 29.35], [-0.71, 5.27, 29.37], [-0.81, 5.17, 27.52], [-1.24, 0.85, 27.28], [-3.32, 0.39, 43.24], [-3.97, 2.24, 43.31], [-3.97, 2.24, 41.33], [-3.32, 0.39, 41.32], [-4.63, 4.09, 39.35], [-3.98, 2.24, 39.35], [-3.98, 2.24, 37.36], [-2.02, 2.85, 37.36], [-3.32, 0.39, 35.36], [-3.98, 2.24, 35.36], [-3.98, 2.24, 33.37], [-5.94, 1.62, 33.37], [-3.32, 0.39, 31.37], [-3.98, 2.24, 31.38], [-3.97, 2.25, 29.45], [-3.32, 0.44, 29.35], [-3.18, 0.53, 27.51], [-4.04, 2.21, 26.83], [-2.02, 2.86, 43.24], [-2.67, 4.7, 43.31], [-2.67, 4.7, 41.33], [-2.02, 2.86, 41.32], [-3.32, 0.39, 39.35], [-2.67, 4.7, 39.35], [-2.67, 4.7, 37.36], [-0.71, 5.32, 37.36], [-2.02, 2.85, 35.36], [-2.67, 4.7, 35.36], [-2.67, 4.7, 33.37], [-4.63, 4.09, 33.37], [-2.03, 2.85, 31.38], [-2.68, 4.71, 31.36], [-2.69, 4.64, 29.33], [-2.01, 2.85, 29.47], [-2.1, 3.04, 25.95], [-2.79, 4.8, 27.33], [-7.24, 5.32, 43.24], [-7.89, 1.01, 43.31], [-7.89, 1.01, 41.33], [-7.24, 5.32, 41.32], [-8.55, 2.85, 39.35], [-7.89, 1.01, 39.35], [-7.89, 1.01, 37.36], [-5.94, 1.62, 37.36], [-7.24, 5.32, 35.36], [-7.89, 1.01, 35.36], [-7.89, 1.01, 33.37], [-9.85, 0.39, 33.37], [-7.24, 5.32, 31.35], [-7.9, 1.01, 31.35], [-7.86, 1.03, 29.34], [-7.24, 5.34, 29.34], [-7.18, 5.28, 27.44], [-8.01, 1.0, 27.23], [-5.93, 1.62, 43.24], [-6.58, 3.47, 43.31], [-6.59, 3.47, 41.33], [-5.93, 1.63, 41.32], [-7.24, 5.32, 39.35], [-6.59, 3.47, 39.35], [-6.59, 3.47, 37.36], [-4.63, 4.09, 37.36], [-5.94, 1.62, 35.36], [-6.59, 3.47, 35.36], [-6.59, 3.47, 33.37], [-8.55, 2.85, 33.37], [-5.94, 1.62, 31.36], [-6.59, 3.48, 31.36], [-6.57, 3.42, 29.32], [-5.92, 1.63, 29.42], [-6.1, 1.75, 26.71], [-6.63, 3.46, 27.41], [-4.63, 4.09, 43.24], [-5.28, 5.94, 43.31], [-5.28, 5.93, 41.33], [-4.63, 4.09, 41.32], [-5.94, 1.62, 39.35], [-5.28, 5.93, 39.35], [-5.28, 5.93, 37.36], [-3.32, 0.39, 37.36], [-4.63, 4.09, 35.36], [-5.28, 5.93, 35.36], [-5.28, 5.93, 33.37], [-7.24, 5.32, 33.37], [-4.64, 4.1, 31.37], [-5.28, 5.93, 31.35], [-5.29, 5.99, 29.3], [-4.62, 4.07, 29.33], [-4.62, 4.03, 27.42], [-5.31, 5.92, 27.23], [-9.85, 0.39, 43.24], [-10.5, 2.24, 43.31], [-10.5, 2.24, 41.33], [-9.85, 0.39, 41.32], [-11.16, 4.09, 39.35], [-10.51, 2.24, 39.35], [-10.51, 2.24, 37.36], [-8.55, 2.85, 37.36], [-9.85, 0.39, 35.36], [-10.51, 2.24, 35.36], [-10.51, 2.24, 33.37], [-12.46, 1.62, 33.37], [-9.85, 0.41, 31.35], [-10.51, 2.24, 31.37], [-10.55, 2.32, 29.34], [-9.88, 0.4, 29.36], [-9.95, 0.45, 27.52], [-10.5, 2.29, 27.37], [-8.55, 2.86, 43.24], [-9.19, 4.7, 43.31], [-9.2, 4.7, 41.33], [-8.54, 2.86, 41.32], [-9.85, 0.39, 39.35], [-9.2, 4.7, 39.35], [-9.2, 4.7, 37.36], [-7.24, 5.32, 37.36], [-8.55, 2.85, 35.36], [-9.2, 4.7, 35.36], [-9.2, 4.7, 33.37], [-11.16, 4.09, 33.37], [-8.55, 2.86, 31.36], [-9.2, 4.71, 31.36], [-9.25, 4.71, 29.36], [-8.57, 2.87, 29.34], [-8.57, 2.89, 27.42], [-9.13, 4.78, 27.17], [-12.46, 1.62, 43.24], [-13.11, 3.47, 43.31], [-13.11, 3.47, 41.33], [-12.46, 1.63, 41.32], [-0.71, 5.32, 39.35], [-13.12, 3.47, 39.35], [-13.12, 3.47, 37.36], [-11.16, 4.09, 37.36], [-12.46, 1.62, 35.36], [-13.12, 3.47, 35.36], [-13.12, 3.47, 33.37], [-2.02, 2.85, 33.37], [-12.45, 1.61, 31.39], [-13.12, 3.47, 31.4], [-13.14, 3.47, 29.52], [-12.49, 1.66, 29.33], [-12.5, 1.72, 27.43], [-13.14, 3.53, 26.74], [-11.16, 4.09, 43.24], [-11.81, 5.94, 43.31], [-11.81, 5.93, 41.33], [-11.16, 4.09, 41.32], [-12.46, 1.62, 39.35], [-11.81, 5.93, 39.35], [-11.81, 5.93, 37.36], [-9.85, 0.39, 37.36], [-11.16, 4.09, 35.36], [-11.81, 5.93, 35.36], [-11.81, 5.93, 33.37], [-0.71, 5.32, 33.37], [-11.15, 4.1, 31.37], [-11.82, 5.94, 31.36], [-11.82, 5.89, 29.33], [-11.19, 4.1, 29.45], [-11.09, 4.06, 26.59], [-11.81, 5.98, 27.25]], "largest_force_eV_per_A": 0.048}, "notes_on_the_results": {"warnings": ["The joined cell has rearranged, moving an atom of Li in LiH by 1.5 Å, and another search could end elsewhere."]}, "run_times": ["structure search with the learned potential PET-MAD and D3 (261 atoms): 282 s on 16 vCPUs (AMD EPYC).", "r²SCAN+rVV10 potentials and edges of a bulk crystal in our DFT code, 2 runs (2 to 3 atoms): 5 to 10 s each on 16 vCPUs (AMD EPYC).", "HSE06 band edges of a bulk crystal in our DFT code, 2 runs (2 to 3 atoms): 6 s each on 16 vCPUs (AMD EPYC, Intel Xeon).", "r²SCAN+rVV10 relaxation of a slab in our DFT code, 3 runs (81 to 261 atoms): 44 to 2,141 s each on 16 vCPUs (AMD EPYC, Intel Xeon).", "r²SCAN+rVV10 single point of a slab in our DFT code, 3 runs (81 to 261 atoms): 37 to 241 s each on 16 vCPUs (AMD EPYC, Intel Xeon)."]}